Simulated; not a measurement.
{"series": "Pairs of Mg on a site of B with a defect on a site of B in zinc-blende BN, at the charge 0", "what_changes": "the partner", "about": "These values are gathered from the members' own records, and the series may have further members that aren't given here. A pair of members is compared in the methods that have both. The methods disagree on it if two put it in opposite orders, each by more than any stated margin, and it's otherwise too close to tell if one is within that margin. Signs are counted likewise. A percentage is null where the mean size is within the margin. Agreement between methods doesn't show that they're right.", "quantities": [{"quantity": "the relaxation volume, in Å³", "methods_and_checks": ["Plane-wave PAW DFT, from supercells' stresses, with each method on its own lattice. Against measurements, and as a share of their mean size, HSE06 missed the volumes of 12 dopants in Si, Ge, GaAs and diamond by 20% on average, the pressure shifts of 16 levels in Si, Ge, GaAs and InP by 19%, and the traceless dipoles of 6 defects in Si and diamond by 26%, with every clear sign right. Most of those levels' shifts are largely the band's own. No other host was checked, and so no oxide or nitride."], "members": [{"member": "Be on a site of B", "HSE06": 12.2, "DD-r²SCAN": 12.2, "r²SCAN": 12.4}, {"member": "C on a site of B", "HSE06": 8.5, "DD-r²SCAN": 8.4, "r²SCAN": 8.7}, {"member": "Mg on a site of B", "HSE06": 19.8, "DD-r²SCAN": 19.8, "r²SCAN": 20.0}, {"member": "Si on a site of B", "HSE06": 16.5, "DD-r²SCAN": 16.4, "r²SCAN": 16.8}], "agreement": {"margin": 0.7, "all methods": {"on_each_member's_sign": {"agree": 4, "disagree": 0}, "on_each_pair's_order": {"agree": 6, "disagree": 0}}, "DD-r²SCAN against HSE06": {"on_each_member's_sign": {"agree": 4, "disagree": 0}, "on_each_pair's_order": {"agree": 6, "disagree": 0}, "mean_difference": -0.05, "mean_absolute_difference_as_percent_of_the_mean_size": 0.4, "mean_absolute_difference_in_changes_between_members_as_percent_of_their_mean_size": 1.0}, "r²SCAN against HSE06": {"on_each_member's_sign": {"agree": 4, "disagree": 0}, "on_each_pair's_order": {"agree": 6, "disagree": 0}, "mean_difference": 0.225, "mean_absolute_difference_as_percent_of_the_mean_size": 1.6, "mean_absolute_difference_in_changes_between_members_as_percent_of_their_mean_size": 0.8}}}]}